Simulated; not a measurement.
{"reaction": "Si(CH3)(OCH3)3 + Al(CH3)3 → Si(CH3)2(OCH3)2 + Al(CH3O)(CH3)2", "what": "Exchange of ligands in the gas: CH3O on Si changes places with CH3 on the Al of Al(CH3)3.", "about": "One reaction of two uncharged molecules in the gas. The first is a precursor for atomic layer or chemical vapour deposition, a fragment of one or the product of its earlier exchanges, and the other a co-reactant, etchant, by-product or radical that it may meet. Such reactions run where doses overlap, and are only analogues of those on a surface. The reaction was listed by rule, so the same pair may react faster in another way, and its molecules may never have been made. Each is taken as a monomer, though some, such as BH3 and many of Al's, dimerise. Formulas show which atoms are joined, and no multiple bonds.", "method": {"program": "PySCF 2.15.1, in Gaussian basis sets with density fitting. Elements beyond Kr have scalar-relativistic core potentials, and lighter ones no relativity.", "search": "The learned potential OrbMol-v2 searched each molecule's shapes, conformers and spins. It sought the path from random guesses with the bonds half made, and by drawing the free molecules together, and followed each saddle down on both sides. Isomers of one complex are taken to interconvert freely.", "structures": "The lowest few forms of each molecule and the lowest path's saddles were relaxed in ωB97X-D3(BJ), in def2-TZVP with def2-SVP on C and H. So were that path's intermediates, and the reactants' complex and the deepest one where the potential binds them by over 34 kJ/mol, in one whole spin. That functional also gave the harmonic vibrations (by finite differences), the dipoles, the Mayer bond orders and the Hirshfeld charges, whose free atoms are spherical, spin-restricted Hartree–Fock ones.", "energies": "Single points on those structures in def2-TZVPD, with no counterpoise correction. ωB97M-V is the main method, and each molecule has the spin that is lowest in it. Open shells are unrestricted, and so is a singlet saddle, pair's complex or molecule with a partly filled d shell, where ωB97X-D3(BJ) finds that lower. Those states were tested for stability only in that functional, from which the others start. The d⁰ molecules of Cr, Ru and Os were tested too, unless a doubt says otherwise, but are taken as open shells only where all four functionals prefer that by 8 kJ/mol or more, since exact exchange favours it. Other singlet molecules are restricted and untested. r²SCAN has no exact exchange, and usually puts barriers too low. Spin–orbit coupling is left out, but for the levels of free O, OH and halogen atoms, which are from separate first-order PBE0 runs in our DFT code.", "CCSD(T)": "On restricted Hartree–Fock orbitals with a frozen core, in def2-TZVPP, plus MP2's change on going to def2-QZVPP. It isn't extrapolated to a complete basis. Transition metals' outer s and p shells, and the d shells of Ga to Br and In to I, are correlated in these valence bases with no counterpoise correction, which overbinds their saddles and complexes (by up to 26 kJ/mol, or 39%, in a few tests in MP2).", "thermal_terms": "Ideal gases at 1 bar, of rigid rotors with unscaled harmonic vibrations, each in one conformer. The entropy of modes under about 100 cm⁻¹ is damped by Grimme's formula. All the methods share these terms.", "rates": "Transition-state theory from the free reactants over each saddle, with Eckart's tunnelling. That is in series with their meeting, as hard spheres 5 Å across, and with the products' parting, by detailed balance with such a meeting (or for a single product, with its falling apart at kT/h). They're forward rates, in the limit of high pressure, with any complex in a steady state. An error of 10 kJ/mol changes one eightfold at 300 °C. The shared entropies' error can be tenfold too, and isn't in the spread."}, "known_errors": ["Against measurements on small molecules, ωB97M-V missed three of our five marks. Its reaction enthalpies are off by 7 kJ/mol on average (8%) in 27 cases with no transition metal, which passed, and by 20 (24%) in 14 with one, which missed. Its 16 rates of abstraction are off threefold on average, which passed. Its 12 other rates are off twentyfold, and their changes between like cases by 106%, which missed. The worst are its only two of transition metals: Ti(NMe2)4 with NH3 is ten million times too slow, for no known reason, and Fe(CO)4 with H2, which changes spin, 20,000 times too fast. Its 20 activation energies are off by 7 kJ/mol (42%), which missed. In that order CCSD(T), which lacks that Ti case, is off by 6%, 16%, elevenfold, eightfold and 21%. Four more cases have no calculated rate. Nearly all the rates are of silanes and germanes, and none is of Mo, W, Ru, Rh or Ir, nor of an exchange between centres, a silylation, an addition to an oxo or a transfer of O.", "In 47 random cases with a rate, most of them small, a separate search from other random starts gave one over ten times higher in 1 (2%), by 300,000 times, and over ten times lower in 2.", "DFT refines only the potential's lowest saddle for a stage, unless that fails. "], "molecules": {"Si(CH3)(OCH3)3": {"spin": "singlet", "reacting_bonds": ["Si–O 1.64 Å, order 1.19"], "charges_e": ["Si +0.51"], "dipole_D": 1.27, "symmetry_number": 1}, "Al(CH3)3": {"spin": "singlet", "reacting_bonds": ["Al–C 1.96 Å, order 1.05"], "dipole_D": 0.01, "symmetry_number": 6}, "Si(CH3)2(OCH3)2": {"spin": "singlet", "reacting_bonds": ["Si–C 1.86 Å, order 1.15"], "charges_e": ["Si +0.47"], "dipole_D": 0.35, "symmetry_number": 2}, "Al(CH3O)(CH3)2": {"spin": "singlet", "reacting_bonds": ["Al–O 1.70 Å, order 1.14"], "charges_e": ["Al +0.62"], "dipole_D": 1.07, "symmetry_number": 1}}, "reaction_enthalpy_at_298_K_kJ_mol": {"ωB97M-V": -29.5, "PW6B95-D3(BJ)": -30.2, "PBE0-D3(BJ)": -30.9, "r²SCAN-D4": -31.2, "CCSD(T)": -29.5, "range": "1.7 kJ/mol, 6% of their mean size", "signs": "agree"}, "of_which_zero_point_kJ_mol": 3.2, "reaction_entropy_at_298_K_J_mol_K": -0.6, "ωB97M-V_reaction_free_energy_at_1_bar_kJ_mol": {"100 °C": -29.8, "200 °C": -30.6, "300 °C": -31.5, "400 °C": -32.5}, "paths": [{"whole_spin": "singlet", "tries": 208, "path": "The lowest found. A lower one may exist.", "stages": [{"saddle_between": "the reactants' complex and the products' complex, by descents on the potential, whose saddle is like this one", "imaginary_mode_cm-1": "116i", "enthalpy_over_the_free_reactants_at_298_K_kJ_mol": {"ωB97M-V": 24.7, "PW6B95-D3(BJ)": 20.4, "PBE0-D3(BJ)": 22.6, "r²SCAN-D4": 20.1, "range": "4.6 kJ/mol, 21% of their mean size", "signs": "agree"}, "of_which_zero_point_kJ_mol": 11.7, "entropy_at_298_K_J_mol_K": -229.6, "parting": ["Si–O 1.83 Å, order 0.66", "Al–C 2.11 Å, order 0.58"], "forming": ["Si–C 2.19 Å, order 0.61", "Al–O 1.81 Å, order 0.65"], "other_bonds_between_the_two": ["Si–Al 2.81 Å, order 0.13"], "charge_on_the_first_reactants_atoms_e": -0.02, "structure_Å": "C 0.00 0.00 0.00; H -0.12 0.43 1.01; H 0.22 -1.08 0.10; H 0.88 0.48 -0.46; O -1.15 0.16 -0.79; Si -2.11 1.54 -0.77; C -3.55 1.10 -1.87; H -3.75 1.89 -2.61; H -4.46 0.95 -1.28; H -3.34 0.16 -2.42; O -2.55 1.44 0.86; C -2.92 0.21 1.44; H -3.54 -0.40 0.77; H -3.50 0.42 2.36; H -2.04 -0.39 1.73; O -2.41 3.34 -0.58; C -3.37 3.94 0.29; H -4.32 3.40 0.21; H -3.50 4.98 -0.03; H -3.02 3.90 1.33; Al -0.80 4.00 -1.08; C 0.56 3.88 0.32; H 1.58 3.82 -0.11; H 0.42 2.98 0.95; H 0.54 4.75 0.99; C -1.02 5.63 -2.14; H -1.79 5.54 -2.92; H -0.08 5.93 -2.64; H -1.31 6.48 -1.49; C -0.64 2.24 -2.23; H -0.44 3.11 -2.90; H 0.33 1.76 -2.05; H -1.20 1.60 -2.93"}], "lowest_complexes_found": [{"what": "the products' complex", "enthalpy_over_the_free_reactants_at_298_K_kJ_mol": {"ωB97M-V": -120.5, "PW6B95-D3(BJ)": -119.4, "PBE0-D3(BJ)": -117.3, "r²SCAN-D4": -120.2, "range": "3.2 kJ/mol, 3% of their mean size", "signs": "agree"}, "entropy_at_298_K_J_mol_K": -194.4, "parting": ["Si–O 2.95 Å, order 0.04", "Al–C 4.00 Å, order 0.00"], "forming": ["Si–C 1.84 Å, order 1.23", "Al–O 1.75 Å, order 0.93"], "other_bonds_between_the_two": ["O–Al 1.95 Å, order 0.46"], "charge_on_the_first_reactants_atoms_e": 0.05}, {"what": "the reactants' complex", "enthalpy_over_the_free_reactants_at_298_K_kJ_mol": {"ωB97M-V": -82.8, "PW6B95-D3(BJ)": -81.9, "PBE0-D3(BJ)": -78.0, "r²SCAN-D4": -81.1, "range": "4.8 kJ/mol, 6% of their mean size", "signs": "agree"}, "entropy_at_298_K_J_mol_K": -188.5, "parting": ["Si–O 1.68 Å, order 0.93", "Al–C 1.97 Å, order 1.03"], "forming": ["Si–C 3.50 Å, order 0.03", "Al–O 2.01 Å, order 0.39"], "charge_on_the_first_reactants_atoms_e": 0.3}]}], "rates": {"°C": [100, 200, 300, 400], "log10_rate_constant_cm3_per_molecule_and_s": {"ωB97M-V": [-21.7, -20.6, -19.9, -19.3], "PW6B95-D3(BJ)": [-21.1, -20.2, -19.5, -19.0], "PBE0-D3(BJ)": [-21.4, -20.4, -19.7, -19.1], "r²SCAN-D4": [-21.1, -20.1, -19.5, -19.0], "range": [0.6, 0.5, 0.4, 0.3]}, "ωB97M-V_log10_chance_per_collision": [-12.2, -11.2, -10.5, -9.9], "ωB97M-V_limited_at_300_°C_by": "a saddle", "ωB97M-V_tunnelling_factor_at_the_highest_saddle": [1.0, 1.0, 1.0, 1.0]}, "run_times": ["search over shapes, conformers and spins, with the learned potential OrbMol-v2, 4 runs (13 to 20 atoms): 26 to 60 s each on 4 vCPUs (AMD EPYC).", "ωB97X-D3(BJ) relaxations and vibrations, and single points in four functionals, in PySCF, 3 runs (14 to 20 atoms): 233 to 1,113 s each on 8 vCPUs (AMD EPYC).", "ωB97X-D3(BJ) relaxations and vibrations, and single points in four functionals, in PySCF (13 atoms): 320 s on 4 vCPUs (AMD EPYC).", "search for a reaction's path, with the learned potential OrbMol-v2, 2 runs (33 atoms): 2,044 to 2,494 s each on 16 vCPUs (AMD EPYC).", "ωB97X-D3(BJ) saddle search and vibrations, and single points in four functionals, in PySCF (33 atoms): 4,631 s on 16 vCPUs (AMD EPYC).", "ωB97X-D3(BJ) relaxation of a complex, its vibrations, and single points in four functionals, in PySCF, 2 runs (33 atoms): 4,378 to 6,955 s each on 16 vCPUs (AMD EPYC, Intel Xeon).", "CCSD(T) in a triple-zeta basis, and MP2 in that and a quadruple-zeta one, in PySCF (20 atoms): 2,080 s on 32 vCPUs (AMD EPYC).", "CCSD(T) in a triple-zeta basis, and MP2 in that and a quadruple-zeta one, in PySCF, 2 runs (13 to 14 atoms): 398 to 922 s each on 8 vCPUs (AMD EPYC).", "CCSD(T) in a triple-zeta basis, and MP2 in that and a quadruple-zeta one, in PySCF (19 atoms): 3,330 s on 16 vCPUs (AMD EPYC)."]}